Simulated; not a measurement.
{"property": "nucleation of a metal on a surface: a small cluster, flat against heaped", "metal": "Re", "atoms": 3, "substrate": "α-cristobalite SiO₂(101) with 4.9 F per nm²", "series": ["Re clusters on α-cristobalite SiO₂(101) with 4.9 F per nm², by the number of atoms", "Clusters of 3 atoms on α-cristobalite SiO₂(101) with 4.9 F per nm², by the metal", "Clusters of 3 Re atoms, by the substrate"], "slab": "The slab was cut from the bulk crystal, with two sheets of tetrahedra. Its lowest layers are held at the bulk's places, and their cut bonds are capped with H. Its top was annealed with the learned potential PET-MAD-S 1.6, and r²SCAN+rVV10 then chose among several forms. Its cell has 104 atoms.", "method": "Plane-wave PAW DFT, with a dipole correction, a 2×2 k-mesh and 0.03 eV of Gaussian smearing, from which the energies are extrapolated to none. r²SCAN+rVV10 (cutoff 570 eV) chose the structures. PBEsol (510 eV) and rev-vdW-DF2 (510 eV) relaxed those again wherever they give a value, with no wider search. All are on r²SCAN+rVV10's lattice. In the DFT code each final energy had a search for lower electronic states with collinear spins, which doesn't try every magnetic order. There is no spin–orbit, zero-point or thermal term, and no vibrations were calculated. The free atom is in each method's lowest state, which needn't be the real atom's.", "search": "The learned potentials PET-MAD-S v1.6.0 and PET-OMat-S v1.0.0 (with D3) and a third one relaxed 390 random, grown and altered starts, and any that split or came within 4.3 Å of its periodic image was dropped. r²SCAN+rVV10 at 450 eV on a 1×1 k-mesh shifted off Γ began to relax 20 of their low structures, and went on with 9, of which 5 had the full settings. A potential also chose some of the relaxations' steps, but every structure here ends on DFT's own forces (at most 0.06 eV/Å, or 0.08 in the other relaxed methods).", "definitions": "A cluster is heaped if an atom sits on top of others, or stands over 1.2 Å above one and clearly further from the slab, so an upright one counts. Any other is called flat, and can be tilted, puckered or even three-dimensional. Either may be a saddle. One under which a bond of the slab has parted counts apart, as reacted. Reactions, alloying and defects weren't searched for. But for their difference, the energies are of the lower of flat and heaped, and a positive binding is a gain.", "known_errors": "This method missed our own marks against measurements. In r²SCAN+rVV10, dimers' binding on metals had a median error of 47% (0.09 eV; always guessing the measured median gives 34%), too strong in 6 of 14, with the right sign in 10 of 11 changes over 0.1 eV. Lone atoms' binding, nearly all on metals, had a median error of 26% (0.53 eV; always guessing the measured median gives 15%), too strong in 21 of 26, with the right sign in 48 of 62 changes over 0.1 eV. Whether the flat cluster of six is the lower gave the observed wetting in 50 of 59 pairs, and wrongly said 'wets' in 9 and 'does not wet' in 0, while guessing that metals alone are wetted gets 50. No nitride, silica or passivated face was among these. A search of twice the effort from another seed, on 25 random pairs of this sort, ended over 0.1 eV lower for 8 of 129 structures and as much higher for 1 (by at most 1.2 eV, or 11% of that one's binding against free atoms). It found 6 forms that the first hadn't, and missed 3. With a denser mesh (and a metal one layer thicker) or a wider sheet, the binding per atom of 12 clusters of four against free atoms moved by at most 0.09 eV (2%). Heaped less flat moved by at most 0.11 eV (10% of its mean size), but for one case whose new search missed the lowest heap, by 2.0 eV.", "doubts": ["Some of these results are doubtful; see the notes after them."], "energies_eV": {"heaped less flat, for the whole cluster (positive if flat is lower)": {"r²SCAN+rVV10": -0.13}, "binding per atom, against lone adatoms": {"r²SCAN+rVV10": 2.33, "PBEsol": 3.15, "rev-vdW-DF2": 2.71}, "binding of the last atom, against a lone adatom": {"r²SCAN+rVV10": 3.65}, "energy per atom over the bulk metal": {"r²SCAN+rVV10": 5.45, "PBEsol": 5.58, "rev-vdW-DF2": 5.22}, "binding per atom, against free atoms": {"r²SCAN+rVV10": 2.51, "PBEsol": 3.2, "rev-vdW-DF2": 2.86}}, "agreement_on_the_sign": {"binding per atom, against lone adatoms": "all 3 methods agree"}, "changes_of_form": ["In PBEsol the flat cluster reacted with the surface.", "In rev-vdW-DF2 the flat cluster became heaped."], "reacted_over_the_lowest_intact_in_r²SCAN+rVV10_eV": -2.91, "structures_in_r²SCAN+rVV10": {"surface_cell_ang": [[12.86, 0.0], [-2.05, 12.69]], "flat": {"shape": "planar", "raised_atoms": 0, "distances_between_neighbours_ang": [2.23, 2.27, 2.29], "each_atom's_nearest_in_the_slab_ang": ["F 2.48", "F 2.62", "F 2.54"], "heights_over_the_clean_slab's_highest_atom_but_H_ang": [1.37, 1.77, 1.16], "largest_move_of_a_slab_atom_but_H_ang": 0.2, "bader_charge_e": 0.16, "atoms'_Hirshfeld_moments_muB": [0.6, 1.7, 0.7], "moment_of_the_cell_muB": 3.0, "highest_filled_and_lowest_empty_level_on_the_mesh_from_the_vacuum_eV": [-4.12, -3.18], "binding_within_the_cluster_lifted_off_and_frozen_eV": 6.67, "binding_of_that_frozen_cluster_to_the_slab_eV": 0.74, "distance_to_its_periodic_image_ang": 10.7, "atoms_from_its_middle_ang": ["Re -1.29 0.20 -0.06", "Re 0.43 -1.17 0.34", "Re 0.86 0.97 -0.27"], "nearest_slab_atoms_ang": ["F -3.42 0.27 -1.33", "F 2.09 2.58 -1.82", "F 0.41 -3.13 -1.40", "O -1.94 1.65 -2.88"]}, "heaped": {"shape": "planar", "raised_atoms": 1, "distances_between_neighbours_ang": [2.19, 2.24, 2.37], "each_atom's_nearest_in_the_slab_ang": ["F 3.76", "F 2.65", "F 2.40"], "heights_over_the_clean_slab's_highest_atom_but_H_ang": [2.63, 1.29, 1.16], "largest_move_of_a_slab_atom_but_H_ang": 0.12, "bader_charge_e": 0.13, "atoms'_Hirshfeld_moments_muB": [0.5, -0.1, 0.8], "moment_of_the_cell_muB": 1.0, "highest_filled_and_lowest_empty_level_on_the_mesh_from_the_vacuum_eV": [-4.37, -3.38], "binding_within_the_cluster_lifted_off_and_frozen_eV": 6.75, "binding_of_that_frozen_cluster_to_the_slab_eV": 0.79, "distance_to_its_periodic_image_ang": 10.9, "atoms_from_its_middle_ang": ["Re 0.36 -0.87 0.94", "Re -1.18 -0.07 -0.41", "Re 0.82 0.94 -0.53"], "nearest_slab_atoms_ang": ["F 1.92 2.33 -2.14", "F -3.51 -0.24 -1.66", "O -2.15 1.29 -3.13", "Si 1.85 1.71 -3.63"]}, "reacted": {"shape": "planar", "distances_between_neighbours_ang": [2.23, 2.24, 2.61], "each_atom's_nearest_in_the_slab_ang": ["F 1.86", "F 1.85", "O 2.21"], "heights_over_the_clean_slab's_highest_atom_but_H_ang": [0.49, 0.46, 0.37], "slab_bonds_parted": {"F–Si": 2}, "largest_move_of_a_slab_atom_but_H_ang": 2.55, "bader_charge_e": 1.41, "atoms'_Hirshfeld_moments_muB": [0.5, -0.6, 1.0], "moment_of_the_cell_muB": 1.0, "highest_filled_and_lowest_empty_level_on_the_mesh_from_the_vacuum_eV": [-5.6, -4.75], "distance_to_its_periodic_image_ang": 10.7, "atoms_from_its_middle_ang": ["Re -0.54 1.33 0.05", "Re 1.37 -0.45 0.02", "Re -0.83 -0.88 -0.07"], "nearest_slab_atoms_ang": ["F 2.50 -0.64 1.47", "F -0.75 2.49 1.48", "O -1.78 -1.75 -1.87", "Si -1.47 1.60 -2.23", "Si 1.90 -1.35 -2.23", "F 1.99 2.97 -0.43", "Si -0.84 -1.17 -3.14", "O -0.77 0.42 -3.13", "F -3.21 -3.21 -0.43"]}}, "lone_adatom": {"binding_against_the_free_atom_eV": {"r²SCAN+rVV10": 0.18, "PBEsol": 0.06, "rev-vdW-DF2": 0.15}, "in_r²SCAN+rVV10": {"each_atom's_nearest_in_the_slab_ang": ["F 3.70"], "heights_over_the_clean_slab's_highest_atom_but_H_ang": [1.55], "largest_move_of_a_slab_atom_but_H_ang": 0.04, "bader_charge_e": 0.07, "atoms'_Hirshfeld_moments_muB": [5.0], "moment_of_the_cell_muB": 5.0, "highest_filled_and_lowest_empty_level_on_the_mesh_from_the_vacuum_eV": [-5.03, -3.06]}}, "free_atom's_unpaired_electrons": {"r²SCAN+rVV10": 5.0, "PBEsol": 5.0, "rev-vdW-DF2": 5.0, "HSE06+D3(BJ)": 5.0}, "bulk_metal_cohesive_energy_eV": {"r²SCAN+rVV10": 7.96, "PBEsol": 8.79, "rev-vdW-DF2": 8.08}, "clean_slab_in_r²SCAN+rVV10": {"band_edges_from_the_vacuum_on_a_2x2_mesh_through_Gamma_eV": [-9.39, -2.32]}, "other_runs": "Those of the lone adatom, the clean slab and the other references are in this pair's record of two atoms, and each smaller cluster's in its own.", "notes_on_the_results": {"doubts": ["Under the heaped cluster of 2, a slab atom over 4.5 Å away moved by 0.5 Å, so its energy may include a change of the surface itself.", "With 1, 2 and 3 Re a reacted structure lies lower in r²SCAN+rVV10, so the intact ones that the energies use are only metastable."]}, "run_times": ["relaxations with a learned potential, and not DFT, 4 runs (107 atoms): 1 to 27 s each on one shared H100.", "search for a cluster's structures on the learned potential PET-MAD-S v1.6.0 (107 atoms): 1,092 s on 8 vCPUs (AMD EPYC).", "search for a cluster's structures on the learned potential PET-OMat-S v1.0.0 (107 atoms): 448 s on 8 vCPUs (Intel Xeon).", "r²SCAN+rVV10 points of a first look at a cluster, in the DFT code, 10 runs (107 atoms): 284 to 1,084 s each on 8 vCPUs (AMD EPYC, AMD EPYC 9755, Intel Xeon).", "r²SCAN+rVV10 points of a first look at a cluster (first steps chosen on PET-MAD-S v1.6.0, corrected to them), in the DFT code, 5 runs (107 atoms): 308 to 750 s each on 8 vCPUs (AMD EPYC, AMD EPYC 9755, Intel Xeon).", "r²SCAN+rVV10 points of a first look at a cluster (first steps chosen on PET-OMat-S v1.0.0, corrected to them), in the DFT code, 5 runs (107 atoms): 339 to 662 s each on 8 vCPUs (AMD EPYC, AMD EPYC 9755, Intel Xeon).", "r²SCAN+rVV10 points that relax a cluster (first steps chosen on PET-OMat-S v1.0.0, corrected to them), in the DFT code, 2 runs (107 atoms): 1,688 to 2,326 s each on 8 vCPUs (AMD EPYC, Intel Xeon).", "r²SCAN+rVV10 points that relax a cluster (first steps chosen on PET-MAD-S v1.6.0, corrected to them), in the DFT code, 2 runs (107 atoms): 380 to 970 s each on 8 vCPUs (AMD EPYC).", "r²SCAN+rVV10 points that relax a cluster, in the DFT code, 5 runs (107 atoms): 229 to 593 s each on 8 vCPUs (AMD EPYC, Intel Xeon).", "r²SCAN+rVV10 points that relax a cluster, with the search for lower states (first steps chosen on PET-MAD-S v1.6.0, corrected to them), in the DFT code (107 atoms): 841 s on 16 vCPUs (AMD EPYC).", "r²SCAN+rVV10 points that relax a cluster, with the search for lower states, in the DFT code, 4 runs (107 atoms): 338 to 1,698 s each on 16 vCPUs (AMD EPYC, Intel Xeon).", "PBEsol points that relax a cluster, with the search for lower states (first steps chosen on PET-MAD-S v1.6.0, corrected to them), in the DFT code (107 atoms): 1,556 s on 16 vCPUs (AMD EPYC).", "rev-vdW-DF2 points that relax a cluster, with the search for lower states (first steps chosen on PET-MAD-S v1.6.0, corrected to them), in the DFT code (107 atoms): 693 s on 16 vCPUs (AMD EPYC).", "r²SCAN+rVV10 single points of a cluster lifted off its slab, with the search for lower states, in the DFT code, 2 runs (3 atoms): 211 to 718 s each on 8 vCPUs (Intel Xeon).", "PBEsol points that relax a cluster, with the search for lower states, in the DFT code (107 atoms): 369 s on 16 vCPUs (AMD EPYC).", "rev-vdW-DF2 points that relax a cluster, with the search for lower states, in the DFT code (107 atoms): 758 s on 16 vCPUs (AMD EPYC)."]}